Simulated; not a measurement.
{"material": "amorphous Ge₂₉Ga₁₄Te₅₇", "family": "chalcogenide glasses", "design": {"Ge": 29, "As": 0, "Sb": 0, "Si": 0, "Ga": 14, "chalcogens": {"Te": 100}}, "nominal_atomic_percent": {"Ge": 29, "Ga": 14, "Te": 57.0}, "method": "One small cell of this glass, which a learned potential quenched from the melt. r²SCAN-D3 in the DFT code relaxed the atoms without spin, in a cell whose volume the potential had set, and HSE06 was run on the result. A gap lies between a cell's highest filled and lowest empty levels at Γ. The gap without tail states leaves about four orbitals per hundred atoms out of each band. The formation energy is from the elements' crystals, with no correction. The quench is many orders of magnitude faster than any real melt's, and the glass has no hydrogen or pores, so a deposited film may be denser or lighter. This composition may crystallise or unmix when it is really melted. In tests r²SCAN-D3 lowered the potential's resting cells by 20 to 75 meV/atom, so the potential's structures are approximate.", "check_against_measurements": "None of these values has been checked against measurements.", "atoms_in_the_cell": {"Ga": 12, "Ge": 24, "Te": 47}, "shows_crystalline_order": false, "formation_energy_ev_per_atom": -0.056, "r2scan_gap_ev": 0.471, "r2scan_gap_without_tail_states_ev": 1.099, "hse06_gap_ev": 0.733, "hse06_gap_without_tail_states_ev": 1.433, "relaxation": {"converged": true, "steps": 11, "energy_change_ev": -2.593, "largest_force_left_ev_per_angstrom": 0.035}, "structure_from_the_learned_potential": {"cubic_cell_side_angstrom": 13.912, "positions_angstrom": {"Ga": [[5.796, 6.787, 5.547], [8.699, 7.556, 8.41], [11.096, 10.197, 2.841], [11.522, 8.962, 9.645], [8.703, 0.868, 8.935], [7.565, 3.89, 7.972], [0.793, 1.276, 6.999], [13.758, 2.22, 9.92], [8.863, 0.703, 1.954], [3.025, 12.091, 6.982], [6.582, 3.731, 11.173], [7.256, 13.84, 12.341]], "Ge": [[1.02, 3.173, 2.752], [5.243, 3.03, 3.818], [3.688, 6.351, 2.101], [0.75, 12.482, 10.229], [0.543, 10.102, 11.185], [3.674, 12.472, 13.03], [3.474, 10.15, 5.495], [0.519, 0.536, 13.396], [5.941, 6.673, 3.097], [9.468, 12.433, 4.541], [9.368, 0.83, 5.497], [5.728, 12.824, 4.315], [2.178, 6.442, 4.101], [11.703, 8.964, 6.047], [2.232, 7.554, 7.902], [10.834, 12.649, 13.025], [2.984, 13.52, 10.713], [11.652, 6.77, 2.386], [0.82, 7.576, 11.359], [1.897, 11.711, 2.251], [12.453, 0.518, 2.883], [8.152, 6.965, 13.734], [13.38, 5.972, 10.068], [3.492, 7.623, 13.761]], "Te": [[0.926, 0.994, 4.304], [10.191, 2.375, 3.561], [9.803, 9.923, 7.891], [7.32, 4.493, 2.9], [5.287, 1.572, 11.936], [12.592, 0.041, 10.954], [13.726, 5.217, 3.917], [13.212, 3.982, 11.686], [10.947, 0.324, 7.56], [2.268, 10.297, 13.755], [9.034, 3.226, 10.14], [1.331, 8.774, 4.97], [13.037, 12.505, 0.812], [2.851, 0.131, 1.133], [11.922, 10.013, 11.994], [9.895, 8.104, 4.058], [6.273, 0.729, 2.41], [13.093, 2.461, 0.945], [10.361, 5.644, 0.316], [0.023, 9.267, 8.521], [3.201, 7.237, 10.462], [0.549, 5.378, 7.806], [8.256, 5.881, 6.4], [11.995, 11.529, 4.915], [8.492, 8.947, 12.01], [3.748, 5.099, 5.834], [9.311, 1.335, 13.378], [7.194, 8.487, 1.753], [12.532, 2.791, 7.568], [6.77, 8.066, 10.088], [5.323, 4.541, 9.055], [12.915, 8.923, 1.529], [4.3, 11.81, 9.239], [6.145, 11.839, 13.618], [3.469, 3.706, 1.69], [7.128, 1.535, 6.794], [2.347, 1.965, 9.102], [4.487, 10.774, 3.119], [6.131, 5.39, 13.175], [7.448, 11.409, 5.771], [9.187, 11.881, 1.93], [10.767, 6.473, 9.874], [5.137, 8.808, 7.018], [8.237, 12.627, 10.251], [0.459, 12.582, 7.533], [3.97, 0.269, 5.74], [1.043, 6.569, 13.76]]}}, "structure_relaxed_by_dft": {"cubic_cell_side_angstrom": 13.912, "positions_angstrom": {"Ga": [[5.871, 6.836, 5.605], [8.781, 7.178, 8.436], [11.032, 10.397, 2.798], [11.283, 9.099, 9.611], [8.802, 0.825, 8.962], [7.722, 3.894, 7.873], [0.713, 1.206, 6.938], [13.736, 2.185, 9.824], [8.991, 1.015, 1.958], [3.182, 12.126, 7.16], [6.631, 3.581, 11.095], [7.296, 13.876, 12.491]], "Ge": [[1.18, 3.174, 2.935], [5.199, 3.029, 3.863], [3.683, 6.419, 2.118], [1.125, 12.313, 10.246], [0.292, 9.901, 10.841], [3.792, 12.315, 13.049], [3.583, 10.19, 5.625], [0.814, 0.596, 13.446], [5.92, 6.659, 3.144], [9.378, 12.603, 4.643], [9.671, 0.951, 5.564], [5.685, 13.013, 4.423], [2.27, 6.557, 4.144], [11.368, 8.951, 5.948], [2.598, 7.426, 7.752], [11.052, 12.832, 12.608], [3.232, 13.77, 10.861], [11.426, 6.987, 2.598], [0.819, 7.459, 11.285], [1.972, 11.596, 2.361], [12.45, 0.468, 2.723], [8.067, 6.978, 13.653], [13.188, 5.921, 10.038], [3.471, 7.5, 13.695]], "Te": [[0.917, 0.829, 4.274], [10.452, 2.485, 3.63], [9.456, 9.678, 7.802], [7.272, 4.448, 3.037], [5.285, 1.582, 12.127], [12.635, 13.699, 10.505], [13.877, 5.326, 3.796], [13.155, 3.867, 11.622], [10.994, 0.119, 7.65], [2.414, 10.177, 0.032], [9.116, 3.232, 10.057], [1.441, 8.977, 4.71], [13.194, 12.54, 0.489], [2.933, 0.02, 1.189], [11.746, 10.114, 11.934], [9.528, 8.491, 3.923], [6.336, 0.862, 2.55], [13.347, 2.497, 1.096], [10.217, 5.767, 0.575], [13.571, 9.082, 8.334], [3.136, 6.757, 10.323], [13.715, 5.559, 7.514], [8.408, 5.806, 6.249], [11.761, 11.567, 5.089], [8.084, 8.863, 11.813], [3.624, 5.327, 6.131], [9.289, 1.534, 13.395], [6.847, 8.452, 1.5], [12.558, 2.903, 7.431], [6.75, 7.119, 10.06], [5.396, 4.326, 8.897], [12.794, 9.076, 1.578], [4.247, 11.662, 9.503], [6.248, 11.818, 13.744], [3.524, 3.799, 1.662], [7.395, 1.567, 6.674], [2.277, 2.16, 8.812], [4.575, 10.926, 3.246], [6.349, 5.048, 13.224], [7.374, 11.63, 5.922], [9.117, 12.207, 2.079], [10.645, 6.614, 10.318], [5.171, 8.802, 7.231], [8.273, 12.702, 10.365], [0.581, 12.46, 7.51], [4.077, 0.366, 5.988], [0.93, 6.611, 13.76]]}}, "run_times": ["a learned potential's quench at 0.5 K/ps in LAMMPS, 4 melts to a run, 4 runs (400 atoms): 4,576 to 5,811 s each on 4 vCPUs (AMD EPYC, Intel Xeon).", "a learned potential's quench of 6 small cells in LAMMPS (83 atoms): 187 s on 4 vCPUs (AMD EPYC).", "r²SCAN-D3 relaxation, 6 runs (78 to 83 atoms): 119 to 436 s each on 16 vCPUs (AMD EPYC).", "r²SCAN-D3 single point, 6 runs (78 to 83 atoms): 12 to 15 s each on 16 vCPUs (AMD EPYC, Intel Xeon).", "HSE06 single point, 6 runs (78 to 83 atoms): 28 to 66 s each on 16 vCPUs (AMD EPYC, Intel Xeon)."]}